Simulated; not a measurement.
{"series": "Reactions of SiH2Cl2 in the gas: abstraction at Si–H", "what_changes": "the other molecule", "about": "These values are gathered from the members' own records, and the series may have further members that aren't given here. A pair of members is compared in the methods that have both. The methods disagree on it if two put it in opposite orders, each by more than any stated margin, and it's otherwise too close to tell if one is within that margin. Signs are counted likewise. A percentage is null where the mean size is within the margin. Agreement between methods doesn't show that they're right.", "quantities": [{"quantity": "the reaction's enthalpy at 298 K, in kJ/mol", "methods_and_checks": ["Single points in def2-TZVPD in PySCF, on ωB97X-D3(BJ) structures (or in a few cases ωB97X-V's) that the learned potential OrbMol-v2 proposed, with harmonic thermal terms. Each is one reaction of free molecules in the gas, which was listed by rule, and the pair may react faster in another way. Against measurements on small molecules, ωB97M-V missed three of our five marks. Its reaction enthalpies are off by 7 kJ/mol on average (8%) in 27 cases with no transition metal, which passed, and by 20 (24%) in 14 with one, which missed. Its 16 rates of abstraction are off threefold on average, which passed. Its 12 other rates are off twentyfold, and their changes between like cases by 106%, which missed. The worst are its only two of transition metals: Ti(NMe2)4 with NH3 is ten million times too slow, for no known reason, and Fe(CO)4 with H2, which changes spin, 20,000 times too fast. Its 20 activation energies are off by 7 kJ/mol (42%), which missed. In that order CCSD(T), which lacks that Ti case, is off by 6%, 16%, elevenfold, eightfold and 21%. Four more cases have no calculated rate. Nearly all the rates are of silanes and germanes, and none is of Mo, W, Ru, Rh or Ir, nor of an exchange between centres, a silylation, an addition to an oxo or a transfer of O."], "members": [{"member": "SiH2Cl2 + Br → SiHCl2 + HBr", "ωB97M-V": 27.7, "PW6B95-D3(BJ)": 13.7, "PBE0-D3(BJ)": 6.0, "r²SCAN-D4": -0.8}, {"member": "SiH2Cl2 + CF3 → SiHCl2 + CHF3", "ωB97M-V": -59.2, "PW6B95-D3(BJ)": -60.3, "PBE0-D3(BJ)": -61.6, "r²SCAN-D4": -56.3}, {"member": "SiH2Cl2 + CH3 → SiHCl2 + CH4", "ωB97M-V": -52.9, "PW6B95-D3(BJ)": -63.9, "PBE0-D3(BJ)": -62.8, "r²SCAN-D4": -55.7}, {"member": "SiH2Cl2 + Cl → SiHCl2 + HCl", "note": "Its own record has doubts.", "ωB97M-V": -45.3, "PW6B95-D3(BJ)": -53.4, "PBE0-D3(BJ)": -59.3, "r²SCAN-D4": -63.9}, {"member": "SiH2Cl2 + F → SiHCl2 + HF", "ωB97M-V": -174.7, "PW6B95-D3(BJ)": -183.1, "PBE0-D3(BJ)": -185.4, "r²SCAN-D4": -191.1}, {"member": "SiH2Cl2 + H → SiHCl2 + H2", "ωB97M-V": -45.3, "PW6B95-D3(BJ)": -55.7, "PBE0-D3(BJ)": -51.7, "r²SCAN-D4": -64.5}, {"member": "SiH2Cl2 + NH2 → SiHCl2 + NH3", "ωB97M-V": -61.2, "PW6B95-D3(BJ)": -68.9, "PBE0-D3(BJ)": -71.3, "r²SCAN-D4": -65.9}, {"member": "SiH2Cl2 + O → SiHCl2 + OH (O as a triplet)", "ωB97M-V": -43.9, "PW6B95-D3(BJ)": -50.7, "PBE0-D3(BJ)": -59.2, "r²SCAN-D4": -70.7}, {"member": "SiH2Cl2 + OH → SiHCl2 + H2O", "ωB97M-V": -103.7, "PW6B95-D3(BJ)": -111.1, "PBE0-D3(BJ)": -114.5, "r²SCAN-D4": -114.2}], "agreement": {"margin": 4.0, "all methods": {"on_each_member's_sign": {"agree": 8, "disagree": 0, "too_close_to_tell": 1}, "on_each_pair's_order": {"agree": 22, "disagree": 8, "too_close_to_tell": 6}}, "PW6B95-D3(BJ) against ωB97M-V": {"on_each_member's_sign": {"agree": 9, "disagree": 0}, "on_each_pair's_order": {"agree": 31, "disagree": 0, "too_close_to_tell": 5}, "mean_difference": -8.32, "mean_absolute_difference_as_percent_of_the_mean_size": 12.2, "mean_absolute_difference_in_changes_between_members_as_percent_of_their_mean_size": 6.9}, "PBE0-D3(BJ) against ωB97M-V": {"on_each_member's_sign": {"agree": 9, "disagree": 0}, "on_each_pair's_order": {"agree": 27, "disagree": 0, "too_close_to_tell": 9}, "mean_difference": -11.3, "mean_absolute_difference_as_percent_of_the_mean_size": 16.5, "mean_absolute_difference_in_changes_between_members_as_percent_of_their_mean_size": 10.9}, "r²SCAN-D4 against ωB97M-V": {"on_each_member's_sign": {"agree": 8, "disagree": 0, "too_close_to_tell": 1}, "on_each_pair's_order": {"agree": 22, "disagree": 7, "too_close_to_tell": 7}, "mean_difference": -13.8, "mean_absolute_difference_as_percent_of_the_mean_size": 21.2, "mean_absolute_difference_in_changes_between_members_as_percent_of_their_mean_size": 22.7}}}, {"quantity": "the enthalpy of the fastest path's highest saddle over the free reactants at 298 K, in kJ/mol", "methods_and_checks": ["Single points in def2-TZVPD in PySCF, on ωB97X-D3(BJ) structures (or in a few cases ωB97X-V's) that the learned potential OrbMol-v2 proposed, with harmonic thermal terms. Each is one reaction of free molecules in the gas, which was listed by rule, and the pair may react faster in another way. Against measurements on small molecules, ωB97M-V missed three of our five marks. Its reaction enthalpies are off by 7 kJ/mol on average (8%) in 27 cases with no transition metal, which passed, and by 20 (24%) in 14 with one, which missed. Its 16 rates of abstraction are off threefold on average, which passed. Its 12 other rates are off twentyfold, and their changes between like cases by 106%, which missed. The worst are its only two of transition metals: Ti(NMe2)4 with NH3 is ten million times too slow, for no known reason, and Fe(CO)4 with H2, which changes spin, 20,000 times too fast. Its 20 activation energies are off by 7 kJ/mol (42%), which missed. In that order CCSD(T), which lacks that Ti case, is off by 6%, 16%, elevenfold, eightfold and 21%. Four more cases have no calculated rate. Nearly all the rates are of silanes and germanes, and none is of Mo, W, Ru, Rh or Ir, nor of an exchange between centres, a silylation, an addition to an oxo or a transfer of O."], "members": [{"member": "SiH2Cl2 + Br → SiHCl2 + HBr", "ωB97M-V": 26.3, "PW6B95-D3(BJ)": 9.4, "PBE0-D3(BJ)": -0.8, "r²SCAN-D4": -6.5}, {"member": "SiH2Cl2 + CF3 → SiHCl2 + CHF3", "ωB97M-V": 19.6, "PW6B95-D3(BJ)": 14.0, "PBE0-D3(BJ)": 7.6, "r²SCAN-D4": 6.5}, {"member": "SiH2Cl2 + CH3 → SiHCl2 + CH4", "ωB97M-V": 26.6, "PW6B95-D3(BJ)": 15.1, "PBE0-D3(BJ)": 10.1, "r²SCAN-D4": 13.9}, {"member": "SiH2Cl2 + H → SiHCl2 + H2", "ωB97M-V": 14.1, "PW6B95-D3(BJ)": 4.6, "PBE0-D3(BJ)": -0.1, "r²SCAN-D4": -12.2}, {"member": "SiH2Cl2 + NH2 → SiHCl2 + NH3", "ωB97M-V": 15.1, "PW6B95-D3(BJ)": 5.7, "PBE0-D3(BJ)": -1.6, "r²SCAN-D4": -3.2}, {"member": "SiH2Cl2 + O → SiHCl2 + OH (O as a triplet)", "ωB97M-V": 3.3, "PW6B95-D3(BJ)": -7.7, "PBE0-D3(BJ)": -13.9, "r²SCAN-D4": -28.6}], "agreement": {"margin": 4.0, "all methods": {"on_each_member's_sign": {"agree": 2, "disagree": 2, "too_close_to_tell": 2}, "on_each_pair's_order": {"agree": 9, "disagree": 1, "too_close_to_tell": 5}}, "PW6B95-D3(BJ) against ωB97M-V": {"on_each_member's_sign": {"agree": 5, "disagree": 0, "too_close_to_tell": 1}, "on_each_pair's_order": {"agree": 10, "disagree": 1, "too_close_to_tell": 4}, "mean_difference": -10.7, "mean_absolute_difference_as_percent_of_the_mean_size": 60.9, "mean_absolute_difference_in_changes_between_members_as_percent_of_their_mean_size": 40.8}, "PBE0-D3(BJ) against ωB97M-V": {"on_each_member's_sign": {"agree": 2, "disagree": 0, "too_close_to_tell": 4}, "on_each_pair's_order": {"agree": 9, "disagree": 1, "too_close_to_tell": 5}, "mean_difference": -17.3, "mean_absolute_difference_as_percent_of_the_mean_size": 98.8, "mean_absolute_difference_in_changes_between_members_as_percent_of_their_mean_size": 53.7}, "r²SCAN-D4 against ωB97M-V": {"on_each_member's_sign": {"agree": 2, "disagree": 2, "too_close_to_tell": 2}, "on_each_pair's_order": {"agree": 11, "disagree": 1, "too_close_to_tell": 3}, "mean_difference": -22.5, "mean_absolute_difference_as_percent_of_the_mean_size": 128.7, "mean_absolute_difference_in_changes_between_members_as_percent_of_their_mean_size": 104.6}}}]}